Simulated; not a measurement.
{"title": "Ordered monolayers of R–PO(OH)₂ (R = phenyl) on bare GaN(10-10)", "method": "Plane-wave PAW DFT in VASP 6.6.1, at 0 K with no vibrations. rev-vdW-DF2 relaxed the structures, and r²SCAN+rVV10, optB88-vdW and BEEF-vdW are single points on those. The three vdW-DFs use VASP's recommended PAW datasets at 500 eV, and r²SCAN+rVV10 harder ones at 600 eV. The single points have real-space projectors, a dipole correction and on a metal a finer mesh of k-points than the relaxations. Smearing is Gaussian, of 0.15 eV on a metal and otherwise 0.03, and energies are extrapolated to none. At each density, rigid molecules with extended chains were packed from random starts, the learned potential PET-MAD-S with D3 relaxed and varied the best of those, and DFT relaxed the lowest few. The free molecule is the lowest of up to four conformers, with its chain extended. A second search on the potential began from the lowest arrangements of the heads and their protons that it had found with ethyl tails.", "known_errors": "This kind of calculation missed our marks against measured monolayers, each of which was compared at its measured density, or else at the one with the lowest energy per molecule. For 33 layers the change of work function was off by 0.5 to 0.6 eV (69 to 87%, by the functional), mostly too negative, which is about as poor as guessing one value. Only 8 of those were measured from a clean face, and there rev-vdW-DF2 was off by 0.4 eV (56%). The tilts of 22 were off by 23° (109%), mostly too large. The thicknesses of 13 were off by 18%, and the densities of 18 by 19%, both mostly too small. The energies are unchecked. A second, harder search of 55 random layers found a packing over 0.1 eV lower for 3 of them, by up to 0.3 eV (16%). It moved their changes of work function, which depend strongly on the packing, by about 0.14 eV (12%) on average, and by up to 1.6 eV. Finer k-points moved 16 layers' energies by at most 0.02 eV (0.3% on average). The layer is a perfect crystal with at most three molecules in its cell, on a flat face. So small a cell can space the heads unevenly, which overstates a layer's crowding. A real layer has disordered chains, domains and pinholes, and may rebuild the face, as thiolates do on Cu, Ag and Au by binding adatoms. The search started from the stated form of the head, with acidic protons free to move, so another form may be lower. No barrier to forming the layer, or to its falling apart, was calculated. The energies leave out the entropy that a gas loses on binding, and any solvent, so they don't by themselves say which density forms. ", "face": {"name": "bare GaN(10-10)", "made": "The slab was cut from the bulk crystal, with 4 bilayers and a bare, relaxed back. The lowest 2 are held. It keeps the lattice constants of r²SCAN+rVV10, and was relaxed again in each layer's own cell."}, "molecule": {"formula": "C₆H₇O₃P", "smiles": "OP(=O)(O)c1ccccc1", "R": "phenyl"}, "equation": "R–PO(OH)₂ → RPO₃H* + H*", "notation": "* marks what is on the face, and a negative energy is downhill from the clean face and the gas. The H* is on one of the face's anions. A tilt is from the face's normal, and the thickness runs from the clean face's highest atom to each molecule's highest, both other than H, and is averaged over the cell's molecules. The change of work function is that of the vacuum level over the face, against that under the slab. It leaves out band bending.", "layers": [{"molecules_per_nm²": 4.06, "area_per_molecule_Å²": 24.7, "molecules_in_the_cell": 2, "k_points": "2×3", "energy_of_the_equation_per_molecule_eV": {"rev-vdW-DF2": -4.54, "r²SCAN+rVV10": -4.92, "optB88-vdW": -4.85, "BEEF-vdW": -4.15}, "energy_per_area_in_rev-vdW-DF2_eV_per_nm²": -18.4, "change_of_work_function_eV": {"rev-vdW-DF2": -0.12, "r²SCAN+rVV10": -0.01, "optB88-vdW": -0.1, "BEEF-vdW": 0.07}, "tilt_of_each_tail_degrees": [25, 13], "thickness_Å": 6.9, "each_molecule's_bonds_to_the_face_Å": ["O–Ga 1.85", "O–Ga 1.87, O–Ga 1.88"], "packings_relaxed_with_the_potential": 480, "DFT's_other_packings_above_it_eV_per_molecule": [0.03, 0.13], "notes_on_the_results": {"doubts": ["Protons moved as it relaxed. In each cell the molecules have given 3 to the face, where by the equation they give 2. The values are of the relaxed structure."]}}, {"molecules_per_nm²": 3.04, "area_per_molecule_Å²": 32.9, "molecules_in_the_cell": 1, "k_points": "3×3", "energy_of_the_equation_per_molecule_eV": {"rev-vdW-DF2": -5.39, "r²SCAN+rVV10": -5.84, "optB88-vdW": -5.66, "BEEF-vdW": -5.05}, "energy_per_area_in_rev-vdW-DF2_eV_per_nm²": -16.4, "change_of_work_function_eV": {"rev-vdW-DF2": 0.28, "r²SCAN+rVV10": 0.41, "optB88-vdW": 0.3, "BEEF-vdW": 0.48}, "tilt_of_each_tail_degrees": [22], "thickness_Å": 6.7, "each_molecule's_bonds_to_the_face_Å": ["O–Ga 1.85, O–Ga 1.85"], "packings_relaxed_with_the_potential": 210, "DFT's_other_packings_above_it_eV_per_molecule": [0.01, 0.01], "notes_on_the_results": {"doubts": ["Protons moved as it relaxed. In each cell the molecules have given 2 to the face, where by the equation they give 1. The values are of the relaxed structure."]}}, {"molecules_per_nm²": 2.43, "area_per_molecule_Å²": 41.1, "molecules_in_the_cell": 2, "k_points": "1×3", "energy_of_the_equation_per_molecule_eV": {"rev-vdW-DF2": -5.27, "r²SCAN+rVV10": -5.7, "optB88-vdW": -5.53, "BEEF-vdW": -4.95}, "energy_per_area_in_rev-vdW-DF2_eV_per_nm²": -12.8, "change_of_work_function_eV": {"rev-vdW-DF2": 0.46, "r²SCAN+rVV10": 0.57, "optB88-vdW": 0.47, "BEEF-vdW": 0.62}, "tilt_of_each_tail_degrees": [26, 32], "thickness_Å": 6.5, "each_molecule's_bonds_to_the_face_Å": ["O–Ga 1.86, O–Ga 1.86", "O–Ga 1.86, O–Ga 1.87"], "packings_relaxed_with_the_potential": 479, "DFT's_other_packings_above_it_eV_per_molecule": [0.04, 0.04], "notes_on_the_results": {"doubts": ["Protons moved as it relaxed. In each cell the molecules have given 4 to the face, where by the equation they give 2. The values are of the relaxed structure."]}}], "between_the_densities": {"molecules_per_nm²_with_the_lowest_energy_per_molecule": {"rev-vdW-DF2": 3.04, "r²SCAN+rVV10": 3.04, "optB88-vdW": 3.04, "BEEF-vdW": 3.04}, "one_density_is_within_0.05_eV_of_the_lowest_in_every_method": true, "energy_of_each_added_molecule_eV": {"from 2.43 to 3.04 per nm²": {"rev-vdW-DF2": -5.9, "r²SCAN+rVV10": -6.4, "optB88-vdW": -6.2, "BEEF-vdW": -5.5}, "from 3.04 to 4.06 per nm²": {"rev-vdW-DF2": -2.0, "r²SCAN+rVV10": -2.2, "optB88-vdW": -2.4, "BEEF-vdW": -1.4}}, "note": "An added molecule's energy is a small difference between two layers, which magnifies their errors several times."}, "structure_of_one_layer": {"molecules_per_nm²": 4.06, "cell_Å": [[-8.053, 1.516, 0.0], [-0.323, -6.063, 0.0], [0.0, 0.0, 36.0]], "atoms_Å": ["Ga -1.47 -0.62 1.25 held", "N -2.65 -5.10 1.00 held", "Ga -1.55 -3.80 1.80 held", "N -2.48 -2.09 1.88 held", "Ga -0.33 -6.04 3.78 held", "N -1.26 -4.34 3.73 held", "Ga -8.21 -1.52 4.62 held", "N -1.09 -1.32 4.65 held", "Ga -6.98 -3.78 6.51", "N -7.91 -2.07 6.49", "Ga -1.56 -3.78 7.41", "N -2.49 -2.06 7.43", "Ga -8.07 1.52 9.26", "N -1.26 -4.36 9.24", "Ga -0.19 -3.05 10.20", "N -3.87 -2.86 10.14", "Ga -7.06 -3.65 1.25 held", "N -7.91 -2.07 1.00 held", "Ga -6.81 -0.77 1.80 held", "N -7.74 0.94 1.88 held", "Ga -5.59 -3.01 3.78 held", "N -6.52 -1.31 3.73 held", "Ga -5.42 -0.00 4.62 held", "N -6.68 -4.35 4.65 held", "Ga -4.19 -2.27 6.51", "N -5.12 -0.55 6.51", "Ga -6.82 -0.76 7.43", "N -7.75 0.95 7.42", "Ga -5.59 -3.00 9.30", "N -6.53 -1.31 9.31", "Ga -5.43 0.03 10.20", "N -1.09 -1.35 10.14", "Ga -4.27 -2.13 1.25 held", "N -5.12 -0.56 1.00 held", "Ga -4.02 0.75 1.80 held", "N -5.27 -3.61 1.88 held", "Ga -2.80 -1.50 3.78 held", "N -3.73 0.21 3.73 held", "Ga -2.95 -4.55 4.62 held", "N -3.88 -2.83 4.65 held", "Ga -1.40 -0.75 6.50", "N -2.66 -5.10 6.49", "Ga -4.35 -5.30 7.44", "N -5.28 -3.58 7.45", "Ga -2.80 -1.51 9.29", "N -3.72 0.20 9.32", "Ga -2.93 -4.54 10.21", "N -6.68 -4.35 10.12", "O -5.70 -6.18 12.04", "P -5.08 -7.25 13.00", "O -3.69 -7.67 12.61", "O -6.04 -8.53 12.95", "C -5.22 -6.53 14.64", "C -4.60 -5.30 14.89", "C -4.68 -4.73 16.16", "C -5.39 -5.39 17.18", "C -6.02 -6.61 16.92", "C -5.94 -7.18 15.65", "H -6.99 -8.31 12.71", "H -4.06 -4.78 14.09", "H -4.20 -3.78 16.36", "H -5.46 -4.94 18.17", "H -6.59 -7.11 17.71", "H -6.44 -8.13 15.44", "O -10.53 -3.15 12.02", "P -9.09 -3.27 12.63", "O -8.19 -2.10 11.99", "O -8.45 -4.61 12.40", "C -9.16 -2.84 14.37", "C -8.71 -3.79 15.30", "C -8.71 -3.46 16.66", "C -9.15 -2.21 17.08", "C -9.59 -1.26 16.14", "C -9.59 -1.57 14.78", "H -6.91 -4.17 11.12", "H -8.35 -4.76 14.96", "H -8.36 -4.20 17.39", "H -9.16 -1.96 18.15", "H -9.93 -0.28 16.47", "H -9.93 -0.84 14.05", "H -3.88 -2.55 11.14", "H -1.15 -1.04 11.13"]}, "run_times": ["rev-vdW-DF2 relaxation of a molecule in VASP, with the learned potential PET-MAD-S choosing the steps, 2 runs (17 atoms): 363 to 450 s each on 32 vCPUs (AMD EPYC, Intel Xeon).", "single points of a molecule in VASP, in rev-vdW-DF2, optB88-vdW, BEEF-vdW (17 atoms): 207 s on 32 vCPUs (Intel Xeon).", "single points of a molecule in VASP, in r²SCAN+rVV10 (17 atoms): 248 s on 32 vCPUs (AMD EPYC).", "search over packings with the learned potential PET-MAD-S and D3, 20 runs (74 to 114 atoms): 428 to 1,563 s each on 32 vCPUs (AMD EPYC, Intel Xeon).", "rev-vdW-DF2 relaxation in VASP, with the learned potential PET-MAD-S choosing the steps, 9 runs (80 to 114 atoms): 336 to 1,445 s each on 32 vCPUs (AMD EPYC, Intel Xeon).", "rev-vdW-DF2 relaxation in VASP, with the learned potential PET-MAD-S choosing the steps, 9 runs (32 to 49 atoms): 363 to 653 s each on 16 vCPUs (AMD EPYC, Intel Xeon).", "single points in VASP, in rev-vdW-DF2, optB88-vdW, BEEF-vdW, 3 runs (80 to 114 atoms): 466 to 1,412 s each on 32 vCPUs (AMD EPYC, Intel Xeon).", "single points in VASP, in r²SCAN+rVV10, 6 runs (32 to 114 atoms): 1,098 to 6,192 s each on 32 vCPUs (AMD EPYC, Intel Xeon).", "single points in VASP, in rev-vdW-DF2, with spin, 2 runs (82 to 114 atoms): 654 to 663 s each on 32 vCPUs (AMD EPYC, Intel Xeon).", "single points in VASP, in rev-vdW-DF2, optB88-vdW, BEEF-vdW, 3 runs (32 to 49 atoms): 539 to 1,157 s each on 16 vCPUs (AMD EPYC).", "search over packings with the learned potential PET-MAD-S and D3, 10 runs (45 to 49 atoms): 197 to 337 s each on 16 vCPUs (AMD EPYC, Intel Xeon).", "single points in VASP, in rev-vdW-DF2, with spin (49 atoms): 455 s on 16 vCPUs (AMD EPYC)."]}